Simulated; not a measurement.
{"property": "how strain changes a point defect's energies", "host": "4H-SiC", "formula": "SiC", "defect": "O on a site of C paired with S on a site of C", "symbol": "O_C–S_C", "method": "Plane-wave PAW DFT, in a supercell of 400 sites with one k-point at Γ, Gaussian smearing of 0.01 eV and no symmetry, at 0 K and without vibrations, dispersion or spin–orbit coupling. Each charge starts from its own lowest site, structure and spin, which a search of many sites, rebonded shapes and random moves had found in r²SCAN and HSE06, without strain and with an older build. HSE06 relaxed the atoms to 0.005 eV/Å without strain, and to 0.01 at each strain of the series. DD-r²SCAN and r²SCAN each moved the atoms again, without strain. Each method has its own lattice and elastic constants, and its cutoff's middle is 510 eV in HSE06, 570 eV in DD-r²SCAN and 570 eV in r²SCAN. DD-r²SCAN is a dielectric-dependent global hybrid on r²SCAN, whose 15.1% of exact exchange is the inverse of r²SCAN's optical permittivity. G₀W₀ gives only the slope of the host's gap, on r²SCAN's orbitals and lattice and among 6×6×2 k-points. Each relaxed cell was searched for lower electronic states, with an open shell's net spin held. A strained one starts from the unstrained structure and magnetic order, so another form may come lower under strain. Dipoles come from the stress less the perfect supercell's, averaged over the defect's own symmetry. Charged formation energies have Kumagai and Oba's correction, with r²SCAN's static permittivity and its slope in the strain. Their dipoles take the band edge's own slope, in place of the program's estimated offset.", "known_error": "Against measurements, and as a share of their mean size, HSE06 missed the volumes of 12 dopants in Si, Ge, GaAs and diamond by 20% on average, the pressure shifts of 16 levels in Si, Ge, GaAs and InP by 19%, and the traceless dipoles of 6 defects in Si and diamond by 26%, with every clear sign right. Most of those levels' shifts are largely the band's own. No other host was checked, and so no oxide or nitride.", "definitions": "Strain and stress are positive in tension. The conventional cell's a lies along x and its b in the plane of x and y, and tensors are listed as xx, yy, zz, yz, xz and xy. The elastic dipole is minus the formation energy's slope in the strain, with the atoms' chemical potentials fixed. The relaxation volume is that energy's slope in the pressure, where 1 Å³ is 6.24 meV/GPa. It's the crystal's change of volume at a fixed number of sites. An atom's listed neighbours are only its nearest, and may leave out bonds that are over about a tenth longer. A charged defect's values depend on where its electrons go, and have the Fermi level tied to the valence band's top unless they name the conduction band. Where a strain splits either edge, dipoles and slopes take its mean, while the series takes the highest valence state and the lowest conduction one. Under biaxial strain the crystal is a film on the named plane with a free face, and under uniaxial stress a bar along the named direction with free sides, both by linear elasticity. Slopes are for the printed orientation under each equivalent plane or direction. The series takes at each sign the one that lowers the energy most, as if the defect could turn. Each charge is oriented and turned by itself, so the difference of two charges' printed slopes needn't be a level's. The values hold only for the printed form and its copies under the host's symmetry. Any form on an unlike site or along an unlike bond (basal instead of along c, or the reverse) wasn't strained, though it can lie close in energy and have slopes of the other sign.", "notes": ["By the search it can also take the charge +4, at which it wasn't strained."], "host_crystal": {"space_group": "P6_3mc", "a_b_c_Å": {"HSE06": [3.073, 3.073, 10.056], "DD-r²SCAN": [3.069, 3.069, 10.048], "r²SCAN": [3.078, 3.078, 10.077]}, "volume_per_atom_Å3": {"HSE06": 10.28, "DD-r²SCAN": 10.25, "r²SCAN": 10.33}, "bulk_modulus_GPa": {"HSE06": 232, "DD-r²SCAN": 235, "r²SCAN": 227}, "elastic_constants_in_HSE06_GPa": {"C11": 528, "C12": 115, "C13": 57, "C33": 577, "C44": 171, "C66": 207}, "band_gap_eV": {"HSE06": 3.15, "DD-r²SCAN": 3.51, "r²SCAN": 2.61}, "gap_under_pressure_meV_per_GPa": {"HSE06": 2.3, "DD-r²SCAN": 3.0, "r²SCAN": 2.3, "G₀W₀": 4.4}, "dipole_to_add_per_unit_charge_for_the_conduction_band_in_HSE06_eV": [-2.6, -2.6, 6.8, 0.0, 0.0, 0.0]}, "states": [{"charge": 2, "net_spin_μB": 0, "structure_in_HSE06": {"point_group_within_0.1_Å": "1", "in_words": "One O has 2 Si at 1.76 to 1.77 Å and 1 Si at 1.93 Å, and lies 0.59 Å from a site of C, which in the perfect crystal has 4 neighbours at a mean 1.88 Å. One S has 3 Si at 2.17 to 2.18 Å and 1 Si at 2.48 Å, and lies on a site of C, which in the perfect crystal has 4 neighbours at a mean 1.88 Å. The host's other largest moves are Si by 0.71 Å and Si by 0.31 Å.", "nearest_atoms_Å": ["O -0.48 -1.27 -0.14", "S 0.48 1.27 0.14", "Si 0.69 -2.24 0.75", "Si -0.88 -1.33 -1.87", "Si -1.49 -0.02 0.92", "Si 2.31 0.35 0.85", "Si 0.55 3.33 0.86", "Si 0.58 1.35 -2.04"]}, "Bader_charges_and_volumes_in_HSE06": "O -1.73 e and 11.8 Å³; S -1.56 e and 20.0 Å³; the perfect host's C -2.87 e and 16.3 Å³; the perfect host's Si +2.87 e and 4.3 Å³", "elastic_dipole_eV": {"HSE06": [28.8, 6.9, 9.8, -4.2, -7.6, -1.9], "DD-r²SCAN": [29.3, 6.6, 10.2, -4.2, -7.9, -2.1], "r²SCAN": [29.0, 7.1, 10.4, -3.8, -7.5, -2.4]}, "relaxation_volume_Å3": {"HSE06": 10.4, "DD-r²SCAN": 10.5, "r²SCAN": 10.9}, "relaxation_volume_with_the_Fermi_level_at_the_conduction_band_Å3": {"HSE06": 11.2, "DD-r²SCAN": 11.4, "r²SCAN": 11.7}, "slopes_of_the_formation_energy": {"meV_per_%_of_biaxial_strain": {"(0 0 1)": {"HSE06": -337, "DD-r²SCAN": -341, "r²SCAN": -343}}, "meV_per_%_of_strain_under_uniaxial_stress": {"[1 0 0]": {"HSE06": -266, "DD-r²SCAN": -273, "r²SCAN": -268}, "[1 1 0]": {"HSE06": -47, "DD-r²SCAN": -46, "r²SCAN": -46}, "[0 1 0]": {"HSE06": -87, "DD-r²SCAN": -89, "r²SCAN": -97}}}}, {"charge": 1, "net_spin_μB": 1, "structure_in_HSE06": {"point_group_within_0.04_Å": "1", "in_words": "One O has 3 Si at 1.78 to 1.89 Å, and lies 0.66 Å from a site of C, which in the perfect crystal has 4 neighbours at a mean 1.88 Å. One S has 3 Si at 2.16 to 2.17 Å and 1 Si at 2.50 Å, and lies on a site of C, which in the perfect crystal has 4 neighbours at a mean 1.88 Å. The host's other largest moves are Si by 0.73 Å.", "nearest_atoms_Å": ["O 0.45 1.24 -0.17", "S -0.45 -1.24 0.17", "Si 0.93 1.38 -1.88", "Si -0.66 2.30 0.72", "Si 1.52 0.12 0.90", "Si -0.54 -3.29 0.85", "Si -2.27 -0.28 0.84", "Si -0.54 -1.29 -1.99"]}, "Bader_charges_and_volumes_in_HSE06": "O -1.75 e and 11.8 Å³; S -1.57 e and 19.8 Å³", "elastic_dipole_eV": {"HSE06": [27.9, 9.2, 12.1, 3.5, 6.4, 2.4], "DD-r²SCAN": [28.5, 9.6, 12.7, 3.4, 6.9, 3.0], "r²SCAN": [28.2, 9.4, 12.6, 3.2, 6.6, 2.3]}, "relaxation_volume_Å3": {"HSE06": 11.3, "DD-r²SCAN": 11.5, "r²SCAN": 11.8}, "relaxation_volume_with_the_Fermi_level_at_the_conduction_band_Å3": {"HSE06": 11.6, "DD-r²SCAN": 12.0, "r²SCAN": 12.2}, "slopes_of_the_formation_energy": {"meV_per_%_of_biaxial_strain": {"(0 0 1)": {"HSE06": -346, "DD-r²SCAN": -358, "r²SCAN": -354}}, "meV_per_%_of_strain_under_uniaxial_stress": {"[1 0 0]": {"HSE06": -250, "DD-r²SCAN": -257, "r²SCAN": -255}, "[1 1 0]": {"HSE06": -106, "DD-r²SCAN": -117, "r²SCAN": -109}, "[0 1 0]": {"HSE06": -56, "DD-r²SCAN": -55, "r²SCAN": -62}}}}, {"charge": 0, "net_spin_μB": 0, "structure_in_HSE06": {"point_group_within_0.1_Å": "1", "in_words": "One S has 3 Si at 2.12 to 2.16 Å and 1 O at 2.44 Å, and lies on a site of C, which in the perfect crystal has 4 neighbours at a mean 1.88 Å. One O lies between the sites, with 2 Si at 1.62 to 1.67 Å. A site of C, which in the perfect crystal has 4 neighbours at a mean 1.88 Å, is empty, with 1 Si at 1.58 Å, 2 Si at 1.88 to 1.89 Å and 1 Si at 2.11 Å from its middle. The host's other largest moves are Si by 0.72 Å.", "nearest_atoms_Å": ["O -0.06 -0.42 0.54", "S -0.73 0.64 -1.55", "Si 1.27 -0.56 -0.47", "Si -0.97 -1.22 1.61", "Si 0.96 1.52 1.68", "Si 2.42 -1.04 1.49", "Si -0.77 0.67 -3.67", "Si -0.74 2.64 -0.79", "Si -2.50 -0.34 -0.79"]}, "elastic_dipole_eV": {"HSE06": [31.1, 23.6, 8.2, 0.1, 0.9, 5.9], "DD-r²SCAN": [32.0, 24.2, 8.7, 0.1, 1.0, 6.3], "r²SCAN": [31.4, 23.5, 8.4, 0.0, 0.9, 6.1]}, "relaxation_volume_Å3": {"HSE06": 14.4, "DD-r²SCAN": 14.7, "r²SCAN": 14.9}, "slopes_of_the_formation_energy": {"meV_per_%_of_biaxial_strain": {"(0 0 1)": {"HSE06": -531, "DD-r²SCAN": -546, "r²SCAN": -534}}, "meV_per_%_of_strain_under_uniaxial_stress": {"[1 0 0]": {"HSE06": -255, "DD-r²SCAN": -265, "r²SCAN": -261}, "[1 1 0]": {"HSE06": -249, "DD-r²SCAN": -259, "r²SCAN": -254}, "[0 1 0]": {"HSE06": -126, "DD-r²SCAN": -129, "r²SCAN": -127}}}}], "levels": [{"transition": "(+2/+1)", "notes": ["These charges' lowest forms are different centres, on unlike sites, along unlike axes or with their parts exchanged. So this level and its shifts hold only if the defect can move from one to the other."], "above_the_valence_band_eV": {"HSE06": 2.62, "DD-r²SCAN": 2.81, "r²SCAN": 2.13}, "growth_of_its_distance_from_the_valence_band_meV_per_GPa": {"HSE06": 5, "DD-r²SCAN": 7, "r²SCAN": 5}, "growth_of_its_distance_from_the_conduction_band_meV_per_GPa": {"HSE06": -3, "DD-r²SCAN": -4, "r²SCAN": -3}}, {"transition": "(+1/0)", "notes": ["These charges' lowest forms are different centres, on unlike sites, along unlike axes or with their parts exchanged. So this level and its shifts hold only if the defect can move from one to the other."], "above_the_valence_band_eV": {"HSE06": 2.93, "DD-r²SCAN": 3.07, "r²SCAN": 2.53}, "growth_of_its_distance_from_the_valence_band_meV_per_GPa": {"HSE06": 19, "DD-r²SCAN": 20, "r²SCAN": 19}, "growth_of_its_distance_from_the_conduction_band_meV_per_GPa": {"HSE06": -17, "DD-r²SCAN": -17, "r²SCAN": -17}}], "agreement_of_the_methods": "Each of the defect's volumes and slopes has 3 methods. Of the 20 that aren't close to zero, they agree on every sign, and their range is a median 4% of the largest size. They agree on the order of the charges' volumes.", "series_in_HSE06": {"hydrostatic_pressure": {"volume_change_%": [-1.5, 0.0, 1.5], "pressure_GPa": [3.6, 0.0, -3.38], "band_gap_eV": [3.153, 3.146, 3.138], "charge_+2": {"change_in_formation_energy_meV": [230, 0, -225], "the_same_at_the_conduction_band_meV": [243, 0, -241], "mean_distance_from_O_to_its_3_nearest_Si_Å": [1.81, 1.819, 1.829], "mean_distance_from_S_to_its_3_nearest_Si_Å": [2.17, 2.179, 2.189]}, "charge_+1": {"change_in_formation_energy_meV": [248, 0, -244], "the_same_at_the_conduction_band_meV": [255, 0, -252], "mean_distance_from_O_to_its_3_nearest_Si_Å": [1.804, 1.814, 1.823], "mean_distance_from_S_to_its_3_nearest_Si_Å": [2.155, 2.164, 2.173]}, "charge_0": {"change_in_formation_energy_meV": [313, 0, -313], "mean_distance_from_S_to_its_3_nearest_Si_Å": [2.131, 2.14, 2.148], "mean_distance_from_O_to_its_2_nearest_Si_Å": [1.642, 1.643, 1.645]}, "(+2/+1)_between_different_centres_above_the_valence_band_eV": [2.639, 2.621, 2.602], "(+1/0)_between_different_centres_above_the_valence_band_eV": [2.995, 2.93, 2.86]}, "biaxial_strain_on_(0 0 1)": {"strain_%": [-2.0, -1.0, 0.0, 1.0, 2.0], "stress_GPa": [-13.7, -6.58, 0.0, 6.06, 11.62], "volume_change_per_unit_strain": 1.8, "band_gap_eV": [2.986, 3.073, 3.146, 3.145, 3.042], "rise_of_the_valence_top_beyond_its_mean_slope_meV": [13, 3, 0, 64, 161], "charge_+2": {"change_in_formation_energy_meV": [678, 339, 0, -218, -378], "the_same_at_the_conduction_band_meV": [358, 193, 0, -220, -586], "mean_distance_from_O_to_its_3_nearest_Si_Å": [1.807, 1.813, 1.819, 1.827, 1.834], "mean_distance_from_S_to_its_3_nearest_Si_Å": [2.163, 2.171, 2.179, 2.188, 2.196]}, "charge_+1": {"change_in_formation_energy_meV": [658, 339, 0, -294, -571], "the_same_at_the_conduction_band_meV": [498, 266, 0, -295, -675], "mean_distance_from_O_to_its_3_nearest_Si_Å": [1.801, 1.807, 1.814, 1.822, 1.83], "mean_distance_from_S_to_its_3_nearest_Si_Å": [2.148, 2.156, 2.164, 2.172, 2.181]}, "charge_0": {"change_in_formation_energy_meV": [943, 501, 0, -560, -1183], "mean_distance_from_S_to_its_3_nearest_Si_Å": [2.12, 2.13, 2.14, 2.151, 2.167], "mean_distance_from_O_to_its_2_nearest_Si_Å": [1.653, 1.648, 1.643, 1.637, 1.624]}, "(+2/+1)_between_different_centres_above_the_valence_band_eV": [2.601, 2.621, 2.621, 2.545, 2.428], "(+1/0)_between_different_centres_above_the_valence_band_eV": [3.215, 3.092, 2.93, 2.663, 2.317], "notes": ["At +2%, the two levels of the charge +1 are in reverse order, so these forms give it no stable range there, though another of its centres might.", "At -2% and -1%, (+1/0) lies in the conduction band, so the charge 0 isn't stable in the gap there, though the supercell holds it."]}, "uniaxial_stress_along_[1 0 0]_unless_another_is_named": {"strain_%": [-1.0, 0.0, 1.0], "stress_GPa": [-5.12, 0.0, 4.87], "volume_change_per_unit_strain": 0.71, "band_gap_eV": [3.04, 3.146, 3.069], "rise_of_the_valence_top_beyond_its_mean_slope_meV": [55, 0, 50], "charge_+2": {"direction": ["[1 1 0]", null, "[1 0 0]"], "change_in_formation_energy_meV": [150, 0, -172], "the_same_at_the_conduction_band_meV": [-62, 0, -326], "mean_distance_from_O_to_its_3_nearest_Si_Å": [1.826, 1.819, 1.82], "mean_distance_from_S_to_its_3_nearest_Si_Å": [2.182, 2.179, 2.18]}, "charge_+1": {"direction": ["[0 1 0]", null, "[1 0 0]"], "change_in_formation_energy_meV": [100, 0, -210], "the_same_at_the_conduction_band_meV": [-6, 0, -287], "mean_distance_from_O_to_its_3_nearest_Si_Å": [1.805, 1.814, 1.816], "mean_distance_from_S_to_its_3_nearest_Si_Å": [2.157, 2.164, 2.166]}, "charge_0": {"direction": ["[0 1 0]", null, "[1 0 0]"], "change_in_formation_energy_meV": [110, 0, -258], "mean_distance_from_S_to_its_3_nearest_Si_Å": [2.139, 2.14, 2.143], "mean_distance_from_O_to_its_2_nearest_Si_Å": [1.646, 1.643, 1.644]}, "(+2/+1)_between_different_centres_above_the_valence_band_eV": [2.57, 2.621, 2.582], "(+1/0)_between_different_centres_above_the_valence_band_eV": [2.94, 2.93, 2.882]}}, "run_times": ["HSE06 relaxation and search for lower states of the perfect supercell, in the DFT code (400 atoms): 40 s on one H200.", "HSE06 relaxation and search for lower states, in the DFT code, 3 runs (400 atoms): 48 to 52 s each on one H100.", "HSE06 relaxations and searches for lower states under strain of the perfect supercell, in the DFT code, 3 runs (400 atoms): 72 to 78 s each on one H200.", "HSE06 relaxations and searches for lower states under strain of the perfect supercell, in the DFT code, 2 runs (400 atoms): 73 to 140 s each on one H100.", "HSE06 relaxations and searches for lower states under strain, in the DFT code, 3 runs (400 atoms): 291 to 333 s each on one H100.", "DD-r²SCAN relaxation and search for lower states of the perfect supercell, in the DFT code (400 atoms): 55 s on one H200.", "DD-r²SCAN relaxation and search for lower states, in the DFT code, 3 runs (400 atoms): 67 to 86 s each on one H100.", "r²SCAN relaxation and search for lower states of the perfect supercell, in the DFT code (400 atoms): 135 s on 16 vCPUs (AMD EPYC).", "r²SCAN relaxation and search for lower states, in the DFT code, 3 runs (400 atoms): 271 to 533 s each on 16 vCPUs (AMD EPYC 9755, Intel Xeon 6975P-C)."]}